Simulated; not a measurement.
{"formula": "YCoB4", "space_group": "I4/mmm", "property": "plasma frequency and Fermi velocity", "method": {"name": "r²SCAN", "program": "The DFT code and BoltzTraP2 26.3.1", "known_error": "In our tests on 28 metals, its plasma frequencies missed the measured ones by 13% in the median and were mostly too high, most of all in the magnets Fe and FeSn, at 1.7 and 2.6 times the measured."}, "notes": ["BoltzTraP2 interpolated the bands from 212 irreducible k-points. The sums over the Fermi surface are at 300 K, without spin–orbit coupling. The plasma frequency is Drude's, unscreened. All electrons are taken to have one mean free path λ, which isn't calculated. Correlations that make electrons heavier are left out."], "values": {"plasma_frequency_eV": 1.72, "rms_fermi_velocity_1e5_m_per_s": 2.27, "resistivity_times_mean_free_path_1e-16_ohm_m2": 40.3, "lowest_plasma_frequency_eV": 1.68, "highest_plasma_frequency_eV": 1.81, "resistivity_times_mean_free_path_along_best_axis_1e-16_ohm_m2": 32.7, "resistivity_times_mean_free_path_along_worst_axis_1e-16_ohm_m2": 45.5}, "structure": {"cell": {"a": 7.52, "c": 8.431}, "sites": [["Y", "4d", 0, 0.5, 0.25], ["Y", "4e", 0, 0, 0.2921], ["Co", "8i", 0.2261, 0, 0], ["B", "16l", 0.223, 0.3879, 0], ["B", "16m", 0.2298, 0.2298, 0.1505]], "relaxed_in": "r²SCAN", "starting_structure": "a guess, made by putting other elements into another crystal's structure, and relaxing or resizing it with learned potentials"}, "ground_state": {"method": "r²SCAN", "program": "dft", "energy_above_hull_meV_per_atom": 0, "magnetic_order": "none"}, "notes_on_the_results": {"notes": ["The plasma frequency is 1.68 eV in the ab plane and 1.81 along c, with a root mean square of 1.72. On their own k-mesh, these sums have 0.22 states per eV and atom at the Fermi level.", "The resistivity times λ is 45.5 × 10⁻¹⁶ Ω m² in the ab plane and 32.7 along c, with a harmonic mean of 40.3."]}, "run_times": {"this_property": ["r²SCAN single point with band energies, 5 runs (24 atoms, 192 k-points): from 6 s (bands at 40 k-points) to 62 s (bands at 320 k-points) on 16 vCPUs, summing to 3.0 min.", "BoltzTraP2, band interpolation and Boltzmann transport, 3 runs (24 atoms, 6 bands): from 3 s (40 irreducible k-points) to 4 s (212 irreducible k-points) on 4 vCPUs (AMD EPYC), summing to 10 s.", "Together these used 48 vCPU-minutes."]}}